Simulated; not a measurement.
{"formula": "Nb3PdAu", "space_group": "I4mm", "property": "Bader charges", "method": {"name": "r²SCAN, with Bader's analysis of the density", "program": "our DFT code", "known_error": "In our tests on over 100 crystals, our DFT code's and VASP's mean charges of an element differed by 0.01 e in the median, and by about 0.3 e at most, in perchlorates, where our DFT code's match a calculation with all the electrons."}, "notes": ["Sites are numbered by element in the order of the structure's list, and are given only where an element's atoms differ by 0.05 e or more.", "A Bader charge is not an oxidation state: in a salt it's usually smaller, and in an alloy it also counts how the atoms share the space.", "Our own script averages the atoms' charges, and gives any maximum of the density on a bond between two like atoms of a non-metal or metalloid to those atoms.", "Electrons between the atoms, as in an electride, count as an atom's unless the density has a maximum there.", "The values leave out spin–orbit coupling."], "values": {"mean_charges_e": {"Nb": 0.52, "Pd": -0.69, "Au": -0.87}, "charges_of_unlike_sites_e": {"Nb1": 0.69, "Nb2": 0.73, "Nb3": 0.14}, "mean_basin_volumes_Å3": {"Nb": 16.1, "Pd": 17.6, "Au": 20.1}}, "structure": {"cell": {"a": 3.352, "c": 15.334}, "sites": [["Nb", "2a", 0, 0, 0], ["Nb", "2a", 0, 0, 0.2051], ["Nb", "2a", 0, 0, 0.6007], ["Pd", "2a", 0, 0, 0.7979], ["Au", "2a", 0, 0, 0.3992]], "relaxed_in": "r²SCAN", "starting_structure": "a guess, made by putting other elements into another crystal's structure, and relaxing or resizing it with learned potentials"}, "ground_state": {"method": "r²SCAN", "program": "our DFT code", "energy_above_hull_meV_per_atom": 0, "magnetic_order": "none"}, "run_times": {"this_property": ["Our DFT code, r²SCAN single point with Bader charges (5 atoms, 1,125 k-points): 23 s on 4 vCPUs (AMD EPYC)."]}}